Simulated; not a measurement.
{"property": "ideal shear strength", "host": "CdSe", "host_structure": "wurtzite", "load": "shear on (0 0 0 1) along [2 -1 -1 0]", "series": ["Ideal strengths of wurtzite CdSe", "The ideal strength of wurtzite crystals in shear on (0 0 0 1) along [2 -1 -1 0]"], "definition": "The crystal's (0 0 0 1) planes, whose normal is z, are sheared evenly towards [2 -1 -1 0], which is x, with its atoms and the other five stresses relaxed. The ideal strength is the first peak of the true stress against the engineering strain, along a path that keeps the cell's periodicity and the symmetry that the load leaves. It is an upper bound for a crystal with no defects, and real ones usually fail far below it.", "method": "r²SCAN, PBEsol and RPBE each relaxed the crystal and followed its own path, in VASP 6.6.1 (a patched build), in a cell of 4 atoms with 1,152 k-points and Gaussian smearing of 0.1 eV. All values are from plane waves to 600 eV and the PAW datasets Cd_GW and Se_GW. Stresses were corrected for the basis's Pulay stress. An optimiser of ours relaxed whatever the load's symmetry leaves free, until what was left should change the stress by about 1% or 0.02 GPa, though a point, even the peak, can be some 6% high where the crystal is about to give way. The highest point was then nudged, within that symmetry, and relaxed again more tightly. A fall of under 2% or 0.03 GPa isn't counted as a peak. The peak is the highest calculated point, so its strain can be off by half a step, and its stress can be about 2% low. HSE06 is a single point at r²SCAN's peak, on 81 k-points. Its stress is the slope of its energy along that path, with r²SCAN's change to the finer mesh added, so it only estimates its own peak. The runs had no spin. r²SCAN's path was tested near its highest stress, and further back if it was unstable there. The test took the phonons by finite displacements (Phonopy), at the 8 wavevectors of a supercell of 32 atoms with 20 k-points, and long waves in every direction from the elastic constants under that stress. It misses instabilities at other wavevectors, and any that has healed by that strain. Wavevectors are in the conventional cell's reciprocal vectors. Gaps are those on the k-mesh. There is no spin–orbit coupling, zero-point motion or temperature.", "known_errors": "On the cases calculated so far, the main method missed its check against published measurements, most of them taken from abstracts or at second hand: a crystal's lowest limit in shear differed from the stress at an indenter's first pop-in by 38% (1.9 GPa) at the median of 22 crystals, and was the higher in 12, and the order was right in 83% of the pairs whose measurements differ by over 30%. In a sample of cases, a finer k-mesh with less smearing moved most peaks by under 1%, but several metals' by up to 7%. Where a curve pauses, the mesh can also decide whether that pause counts as the first peak, and so change the value severalfold. Single points in a second code, our DFT code, on the same structures gave most peak stresses within 2%, and all over 1 GPa within 6%. Where PBEsol's peak was estimated in the same way as HSE06's, as a test, it missed that functional's own by 1% at the median, but by over 10% in a few cases.", "peak_stress_GPa": {"r2SCAN": 2.37, "PBEsol": 2.32, "RPBE": 2.61, "HSE06": 2.8}, "agreement": "The methods span 0.48 GPa, or 19% of their mean size.", "strain_at_the_peak_percent": {"r2SCAN": 28.0, "PBEsol": 28.0, "RPBE": 31.5}, "how_the_path_ends": {"r2SCAN, PBEsol and RPBE": "The stress passes through a smooth peak."}, "earlier_instability": "In r²SCAN no tested phonon or long wave is clearly unstable at a strain of 24.5%, where the stress is 98% of its highest.", "peak_stress_over_modulus_under_this_load_r2SCAN": 0.183, "unstrained_crystal": {"space_group": "P6_3mc (186)", "conventional_cell_to_which_the_indices_refer": {"r2SCAN": {"a_ang": 4.337, "c_ang": 7.075, "gamma": 120.0}, "PBEsol": {"a_ang": 4.302, "c_ang": 7.023, "gamma": 120.0}, "RPBE": {"a_ang": 4.446, "c_ang": 7.255, "gamma": 120.0}}, "modulus_under_this_load_from_the_elastic_constants_r2SCAN_GPa": 12.9, "the_same_from_a_parabola_through_the_path's_first_three_points_r2SCAN_GPa": 13.0, "structure_r2SCAN": {"cell_ang": [[4.337, 0.0, 0.0], [-2.169, 3.756, 0.0], [0.0, 0.0, 7.075]], "atoms_ang": ["Cd 0.000 2.504 0.004", "Cd 2.169 1.252 3.541", "Se 0.000 2.504 2.663", "Se 2.169 1.252 6.201"]}}, "path_r2SCAN": {"columns": ["strain_percent", "stress_GPa", "energy_meV_per_atom", "volume_change_percent", "strain_along_z_percent", "the_Cd–Se_bond_that_stretches_most_ang", "gap_eV"], "rows": ["0.0 | 0.0 | 0.0 | 0.0 | 0.0 | 2.659 | 1.09", "1.4 | 0.18 | 0.2 | 0.0 | 0.0 | 2.659 | 1.08", "3.5 | 0.45 | 1.4 | -0.1 | 0.0 | 2.66 | 1.04", "7.0 | 0.88 | 5.6 | -0.2 | 0.0 | 2.662 | 0.98", "10.5 | 1.28 | 12.5 | -0.5 | 0.0 | 2.667 | 0.91", "14.0 | 1.63 | 21.9 | -0.9 | 0.0 | 2.672 | 0.85", "17.5 | 1.93 | 33.4 | -1.5 | -0.1 | 2.679 | 0.81", "21.0 | 2.16 | 46.7 | -2.2 | -0.3 | 2.687 | 0.77", "24.5 | 2.31 | 61.3 | -3.0 | -0.6 | 2.695 | 0.74", "28.0 | 2.37 | 76.8 | -4.1 | -0.9 | 2.704 | 0.71", "31.5 | 2.29 | 92.3 | -5.3 | -1.4 | 2.713 | 0.69"]}, "tests_of_stability_r2SCAN": {"columns": ["strain_percent", "lowest_phonon", "stiffness_of_the_softest_long_wave_GPa"], "rows": ["24.5 | 0.55 THz at q = (0, 0, 0.5) | 3.0"]}, "path_PBEsol_strain_percent_and_stress_GPa": "0.0 0.0; 1.4 0.18; 3.5 0.45; 7.0 0.88; 10.5 1.28; 14.0 1.64; 17.5 1.93; 21.0 2.15; 24.5 2.29; 28.0 2.32; 29.8 2.29; 31.5 2.22", "path_RPBE_strain_percent_and_stress_GPa": "0.0 0.0; 1.4 0.18; 3.5 0.44; 7.0 0.87; 10.5 1.27; 14.0 1.64; 17.5 1.96; 21.0 2.23; 24.5 2.44; 28.0 2.57; 31.5 2.61; 35.0 2.55", "at_the_highest_stress_r2SCAN": {"space_group": "Cc (9)", "stresses_xx_yy_zz_yz_xz_xy_GPa_tension_positive": [-0.01, 0.01, 0.0, 0.0, 2.37, 0.0], "bonds_in_the_cell_with_their_lengths_unstrained_and_here_ang": ["2 Cd–Se: 2.65 to 2.69", "2 Cd–Se: 2.66 to 2.70", "2 Cd–Se: 2.65 to 2.65", "2 Cd–Se: 2.65 to 2.64"], "structure": {"cell_ang": [[4.112, 0.0, 0.0], [-2.056, 3.836, 0.0], [1.981, 0.0, 7.008]], "atoms_ang": ["Cd -0.109 2.482 0.065", "Cd 2.937 1.354 3.569", "Se 0.856 2.737 2.578", "Se 3.903 1.098 6.082"]}}, "gaps_there_on_HSE06's_mesh_eV": {"HSE06": 1.09, "r2SCAN": 0.72}, "run_times": ["r²SCAN relaxation of the crystal, in VASP (4 atoms): 468 s on 16 vCPUs (AMD EPYC).", "r²SCAN relaxations along the path, in VASP, 2 runs (4 atoms): 313 to 1,315 s each on 16 vCPUs (AMD EPYC).", "HSE06 single point at the peak, in VASP (4 atoms): 537 s on 32 vCPUs (AMD EPYC).", "r²SCAN single point at the peak, in VASP (4 atoms): 33 s on 16 vCPUs (AMD EPYC).", "r²SCAN phonons and stiffness of the unstrained crystal, in VASP (32 atoms): 1,950 s on 32 vCPUs (Intel Xeon).", "r²SCAN phonons and stiffness of the strained crystal, in VASP (32 atoms): 4,055 s on 32 vCPUs (AMD EPYC).", "PBEsol relaxation of the crystal, in VASP (4 atoms): 49 s on 16 vCPUs (AMD EPYC).", "PBEsol relaxations along the path, in VASP (4 atoms): 806 s on 16 vCPUs (AMD EPYC).", "RPBE relaxation of the crystal, in VASP (4 atoms): 102 s on 16 vCPUs (Intel Xeon).", "RPBE relaxations along the path, in VASP (4 atoms): 913 s on 16 vCPUs (AMD EPYC)."]}